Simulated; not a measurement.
{"title": "Sc dissolved in ordered Ta₄N₃", "series": ["Guests in ordered Ta₄N₃, on the Ta site", "Sc in conducting nitrides, on a metal's site"], "method": "Plane-wave PAW DFT in our DFT code, in a neutral periodic cell of the ideal crystal, of fixed size, at 0 K, with no zero-point energy or spin–orbit coupling. The learned potential PET-MAD-S 1.6 proposed starting structures, and gives none of the values. r²SCAN relaxed them with quicker settings: a 2×2×2 k-mesh, a smearing of 0.2 eV, coarser grids, larger cores for a host's late metals, and plane waves that fade out around 390 eV. r²SCAN's energies are single points at those structures, on a 6×6×6 mesh (interpolated from a coarser one) with that cutoff at 510 eV and a search for lower electronic and magnetic states, and are extrapolated from a smearing of 0.1 eV to none. PBEsol, RPBE and optB86b-vdW gave single points on the coarse mesh, with spin only where r²SCAN has moments and with those structures stretched to each one's own lattice, and take r²SCAN's correction for the mesh. Tantalum has 13 valence electrons.", "definitions": "A solution energy is that of putting one guest atom in the crystal, and is positive where that costs energy. The guest comes from hexagonal close-packed Sc. A removed host atom joins its own pure element (body-centred cubic Ta; N₂ gas), so energies for different sites aren't for one equilibrium. A relaxation volume is by how much the defect would swell the crystal at a fixed shape (which the bulk modulus also assumes), from the cell's pressure. The strain energy is roughly what that swelling would take off the solution energy, and hasn't been taken off.", "known_errors": "These solution energies haven't been checked against measurements. In tests, a final mesh 1.6 times as dense moved 9 solution energies by 0.03 eV on average (0.9% of their size, and 0.06 eV at most). Cells of twice the size moved 15 solution energies by 0.05 eV on average (1.4% of their size, and 0.19 eV at most). VASP in our DFT code's place moved 9 solution energies by 0.01 eV on average (0.3% of their size, and 0.03 eV at most).", "host": {"name": "ordered Ta₄N₃", "structure": "Nb₄N₃ type, which is rock salt with ordered vacancies on a quarter of the nitrogen sites", "space_group": "I4/mmm (139)", "r²SCAN lattice constants, Å": [4.381, 4.381, 8.578], "r²SCAN bulk modulus, GPa": 324, "supercell": "112 sites, at least 12.26 Å from their images", "formation energy, eV per atom": {"r²SCAN": -1.06, "PBEsol": -1.1, "RPBE": -0.75, "optB86b-vdW": -1.09}, "r²SCAN mean Bader charges, e": {"Ta": 1.41, "N": -1.89}}, "sites": {"on the Ta site": {"solution energy, eV": {"against pure Ta": {"r²SCAN": -2.04, "PBEsol": -1.81, "RPBE": -1.84, "optB86b-vdW": -1.92}}, "agreement": "r²SCAN, PBEsol, RPBE and optB86b-vdW put it from -2.04 to -1.81 eV, a spread of 11% of r²SCAN's value.", "in r²SCAN": {"guest's nearest atoms' distances, Å": {"N": [2.19, 2.19, 2.19, 2.19, 2.23]}, "guest's Bader charge, e": 1.66, "guest's Bader volume, Å³": 8.8, "guest's moment, μB": 0.0, "relaxation volume, Å³": 1.2, "those distances in the perfect crystal, Å": {"N": [2.2, 2.2, 2.2, 2.2, 2.3]}, "guest's distance from the site, Å": 0.11, "largest move of a host atom, Å": 0.05, "strain energy of the fixed cell, eV": 0.0, "atoms around the guest (x y z from it, Å)": "N -2.19 0.00 0.02; N 2.19 0.00 0.02; N 0.00 -2.19 0.02; N 0.00 2.19 0.02; N 0.00 0.00 2.23; Ta 2.24 0.00 -2.12; Ta 0.00 2.24 -2.12; Ta -2.24 0.00 -2.12; Ta 0.00 -2.24 -2.12; Ta 0.00 2.19 2.18; Ta 0.00 -2.19 2.18; Ta 2.19 0.00 2.18; Ta -2.19 0.00 2.18; Ta -2.19 2.19 0.18; Ta -2.19 -2.19 0.18; Ta 2.19 2.19 0.18; Ta 2.19 -2.19 0.18", "each Wyckoff site's energy over the lowest, with the quicker settings, eV": [["4c", 1.22], ["4e", 0.0]]}}}, "notes_on_the_results": {"doubts": ["In r²SCAN this ideal crystal would gain by forming vacancies at any chemical potentials, so a real one probably differs from it, and nothing is given for an equilibrium."]}, "run_times": ["r²SCAN relaxation of the perfect supercell, in our DFT code (112 atoms): 73 s on 16 vCPUs (AMD EPYC).", "r²SCAN single points at the full cutoff, on the fine mesh with a search for lower electronic states, and on the coarse mesh, in our DFT code (112 atoms): 1,028 s on 16 vCPUs (AMD EPYC).", "single points in PBEsol, RPBE, optB86b-vdW, in our DFT code (112 atoms): 108 s on 8 vCPUs (AMD EPYC).", "relaxations of a reference crystal or molecule in each functional, in our DFT code, 8 runs (1 to 7 atoms): 5 to 128 s each on 8 vCPUs (AMD EPYC).", "a search for single sites' forms with the learned potential PET-MAD-S 1.6, which only proposes structures (112 atoms): 152 s on 4 vCPUs (Intel Xeon).", "r²SCAN relaxations of one site, in our DFT code (112 atoms): 326 s on 8 vCPUs (AMD EPYC 9755).", "r²SCAN single points at the full cutoff, on the fine mesh with a search for lower electronic states, and on the coarse mesh, in our DFT code (112 atoms): 43 s on one H100.", "single points in PBEsol, RPBE, optB86b-vdW, in our DFT code (112 atoms): 10 s on one H100."]}